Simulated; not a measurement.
{"what": "One He atom of 25 eV hits a monolayer of MoS₂, along the normal, as an ion from a plasma would", "aimed_at": "point 1 of an evenly scattered sequence", "series": "Other records change one of the energy, the projectile, the angle, the aim and the surface.", "method": "Born–Oppenheimer dynamics on r²SCAN forces from plane-wave PAW DFT in VASP, at a cutoff of 400 eV, with the PAW files S_GW, Mo_sv_GW and He_GW, the Γ point, Gaussian smearing of 0.08 eV and no dipole correction. Our script moved the atoms by velocity Verlet, with a varying time step. The slab was relaxed in r²SCAN, to forces of 0.01 eV/Å, and starts at rest, with no thermal or zero-point motion. The He arrives as a neutral atom with 25 eV far from the surface, and stands for an ion that has been neutralised on its way in. Atoms over 7.1 Å to the side of the first contact have a weak friction, which takes up what would have spread sideways, unless the projectile has touched them or they're off their sites. Spin-polarised states are tried as atoms come loose. They're also tried every 70 steps while a bond is broken. If a trial's state is lower, and the atom or group that gains the moment is loose, that gets the difference back as motion, having been pulled back by too high a state. Otherwise the difference is lost. Whatever comes clear of the slab is taken out of the cell, and its energy is corrected for the rest of its way by calculating it and the slab apart. The run ends 60 fs after the last atom had 1 eV or was on its way out, or at a limit of time or steps. It goes on for up to 510 fs after the hardest collision while a halogen, or a projectile heavier than He, is driven in and most of the energy is potential, since it may then rebound. If a bond has changed, or the slab has gained or lost an atom, it's then relaxed with its back held, which is a sudden quench.", "surface": "The sheet has the bulk crystal's lattice, and hangs free. For this impact it was repeated sideways, to 2.25 times the area. The cell is Mo₃₆S₇₂, over 314 Å², and 3.1 Å thick.", "known_errors": "This is one trajectory, and no yield or mean. The first collision changes smoothly with the aim and the energy, but what leaves and what damage stays can change wholly with a shift of a few tenths of an Å, as a real surface's vibrations would bring. The surface is undamaged, where one under a plasma is soon disordered. The electrons stay in their ground state, so an ion's neutralisation energy and any heating of the electrons are left out. Along the part of its path that lies no more than 1 Å outside the slab, Lindhard and Scharff's formula puts the projectile's loss to them at 1.6 eV (6% of its energy), which is only a rough guide for so slow an atom. The usual cells' sizes and frictions were tested with the learned potential NEP89 and a ZBL repulsion, on 780 impacts of Ar at 25 to 75 eV on 13 surfaces, against cells of about 800 to 1,500 atoms, which for the amorphous ones were wider but no deeper. The projectile's fate was the same in 97%, and the energy that it kept differed by a mean 0.4% of the impact's. Where either cell lost an atom off its top, both lost as many in about 70%. The counts of broken bonds differed by 28% of their mean. The sheet has no substrate, which would stiffen it, and could catch or send back what passes through. This sort of impact hasn't been checked against measurements.", "depths": "Depths count down from the host's top, which is the highest atom of its own elements in the slab at rest, outside any loose molecule, and are negative above that. Bonds are judged by distance.", "first_atoms_near_the_line_of_flight_in_r²SCAN": [{"atom": "S", "depth_Å": 0.0, "off_the_line_by_Å": 1.44, "bonded_to": "3 Mo", "its_shortest_bond_Å": 2.4, "Bader_charge_e": -0.65}, {"atom": "S", "depth_Å": 0.0, "off_the_line_by_Å": 1.89, "bonded_to": "3 Mo", "its_shortest_bond_Å": 2.4, "Bader_charge_e": -0.65}, {"atom": "Mo", "depth_Å": 1.56, "off_the_line_by_Å": 1.42, "bonded_to": "6 S", "its_shortest_bond_Å": 2.4, "Bader_charge_e": 1.29}, {"atom": "Mo", "depth_Å": 1.56, "off_the_line_by_Å": 1.91, "bonded_to": "6 S", "its_shortest_bond_Å": 2.4, "Bader_charge_e": 1.29}], "outcome_in_r²SCAN": "The He goes right through the slab, and keeps 24.12 eV (96.5% of its energy). Nothing else leaves within 91 fs. No bond is left broken or new.", "the_trajectory_in_r²SCAN": {"fs": 91, "steps": 89, "its_closest_approaches_Å": {"Mo": 1.67, "S": 1.52}, "what_came_clear": [{"what": "He", "through": "the back", "clear_after_fs": 28, "kinetic_energy_far_away_eV": 24.12, "degrees_from_the_normal": 6, "turned_by_degrees": 6, "cost_of_the_rest_of_its_way_when_taken_out_eV": -0.01}], "greatest_kinetic_energy_of_one_of_the_slab's_atoms_eV": {"S": {"in_the_trajectory": 0.26, "from_a_head-on_collision_of_two_free_atoms": 9.87}, "Mo": {"in_the_trajectory": 0.07, "from_a_head-on_collision_of_two_free_atoms": 3.84}}, "where_the_energy_is_at_the_end_eV": {"the_motion_of_all_that_left": 24.12, "the_motion_of_all_that_stayed": 0.33, "potential_energy": 0.47, "taken_up_by_friction": 0.0, "lost_by_the_total's_error": 0.07}, "some_steps": {"columns": ["fs", "the projectile's depth, Å", "its kinetic energy, eV", "its nearest atom, Å", "the slab's kinetic energy, eV", "the potential energy, eV"], "rows": [[0.4, -2.57, 24.96, "S 2.94", 0.0, 0.04], [2.3, -1.92, 24.72, "S 2.40", 0.0, 0.27], [4.1, -1.27, 23.74, "S 1.92", 0.0, 1.26], [6.1, -0.62, 21.49, "S 1.59", 0.03, 3.48], [7.3, -0.24, 19.92, "S 1.52", 0.08, 5.01], [8.2, 0.02, 19.03, "S 1.54", 0.12, 5.84], [10.3, 0.65, 18.28, "Mo 1.78", 0.27, 6.43], [12.5, 1.28, 17.85, "Mo 1.67", 0.35, 6.77], [17.0, 2.55, 17.96, "S 1.72", 0.4, 6.59], [21.3, 3.83, 21.56, "S 1.79", 0.49, 2.88], [23.2, 4.48, 23.25, "S 2.08", 0.49, 1.19], [27.1, 5.77, 24.09, "S 3.04", 0.38, 0.45], [69.6, null, null, null, 0.4, 0.41]]}}, "the_hardest_collision": {"about": "The step with the greatest force on the projectile, before anything had left. Its potential energy counts from the slab at rest and the projectile far away, and is a single point in each method on r²SCAN's structures.", "fs": 7.3, "depth_Å": -0.24, "nearest_atom": "S", "distance_Å": 1.52, "r²SCAN_force_eV_per_Å": 7.4, "the_projectile's_kinetic_energy_eV": 19.92, "potential_energy_eV": {"r²SCAN": 5.01, "r²SCAN+rVV10": 4.96, "PBEsol": 4.59, "RPBE": 5.15}, "the_methods'_spread": "0.56 eV, which is 2% of the impact's energy"}, "starting_structure": {"about": "36 atoms at and beneath the first contact, relaxed in r²SCAN. All places are in Cartesian Å, with x and y from the aim, and z from the host's top. The line of flight crosses x = y = 0 at z = 2.00.", "cell": [[-19.039, 0.0, 0.0], [-9.52, -16.488, 0.0], [0.0, 0.0, 17.1]], "r²SCAN_gap_on_these_k-points_eV": 1.78, "atoms": ["S 0.26 -1.41 0.00", "S -1.33 1.34 0.00", "S 1.84 1.34 0.00", "S -2.92 -1.41 0.00", "S 3.43 -1.41 0.00", "S 0.26 4.08 0.00", "S -1.33 -4.16 0.00", "S 1.84 -4.16 0.00", "S -4.50 1.34 0.00", "S -2.92 4.08 0.00", "S 5.02 1.34 0.00", "S 3.43 4.08 0.00", "Mo -1.33 -0.50 -1.56", "Mo 1.84 -0.50 -1.56", "Mo 0.26 2.25 -1.56", "Mo 0.26 -3.25 -1.56", "Mo -2.92 2.25 -1.56", "Mo 3.43 2.25 -1.56", "Mo -2.92 -3.25 -1.56", "Mo -4.50 -0.50 -1.56", "Mo 3.43 -3.25 -1.56", "Mo 5.02 -0.50 -1.56", "Mo -1.33 5.00 -1.56", "Mo 1.84 5.00 -1.56", "S 0.26 -1.41 -3.11", "S -1.33 1.33 -3.11", "S 1.84 1.33 -3.11", "S -2.92 -1.41 -3.11", "S 3.43 -1.41 -3.11", "S 0.26 4.08 -3.11", "S -1.33 -4.16 -3.11", "S 1.84 -4.16 -3.11", "S -4.50 1.33 -3.11", "S -2.92 4.08 -3.11", "S 5.02 1.33 -3.11", "S 3.43 4.08 -3.11"]}, "run_times": ["r²SCAN relaxation in VASP (108 atoms): 1,553 s on 32 vCPUs (AMD EPYC).", "single points of a free atom or molecule in VASP, in several spin states (r²SCAN) (1 atoms): 33 s on 16 vCPUs (AMD EPYC).", "a leg of a r²SCAN trajectory in VASP, 2 runs (109 atoms): 1,908 to 7,351 s each on 32 vCPUs (AMD EPYC).", "single points in VASP (r²SCAN, r²SCAN+rVV10, PBEsol, RPBE), 2 runs (108 to 109 atoms): 1,022 to 1,070 s each on 32 vCPUs (Intel Xeon).", "single points of a free atom or molecule in VASP, in several spin states (r²SCAN, r²SCAN+rVV10, PBEsol, RPBE) (1 atoms): 79 s on 16 vCPUs (AMD EPYC).", "r²SCAN single point in VASP, with Bader's charges by critic2 (108 atoms): 309 s on 32 vCPUs (AMD EPYC)."]}